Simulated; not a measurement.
{"material": "F-43m GaN(110) on P-3m1 SrMg₂Sb₂(0001)", "family": "junctions of semiconductors and insulators", "design": {"substrate": "SrMg2Sb2", "film": "GaN F-43m", "fit": 1}, "method": "One abrupt interface between two stoichiometric slabs in vacuum, at 0 K, with the film strained to the substrate. Indices are on the axes of each space group's standard setting. Each crystal was relaxed beforehand in r²SCAN+rVV10 in VASP. The learned potential PET-MAD ranked its faces and endings, and with D3 chose the arrangement, and but for magnetic metals and some other magnets set the film's thinning and inner displacements and each slab's far face, which DFT holds as they are. r²SCAN+rVV10 in our DFT code (PAW, 480 eV, dipole correction) relaxed up to 6 Å on each side of the interface, and the same atoms of each slab alone, for up to three pairs of endings. The values are those of the pair with the highest work of separation less the cost of its two cuts, which is the potential's less what the bare slabs gain in DFT. Band edges are those of the unstrained bulk crystals in HSE06, plus any spin–orbit shift from r²SCAN in VASP, lined up by the atoms' potentials in each slab's middle, and followed to the interface along any field there.", "check_against_measurements": {"summary": "The valence offsets were compared with published measurements on 103 pairs, whatever face was measured, and the conduction offsets on 40, many of them derived from measured gaps. They were 0.91 and 0.93 eV off (root mean square). Half of the valence offsets were within 0.38 eV, but 19 missed by over 1 eV, and the worst by 3.9 eV. Sorted afterwards, those with a face that is said to be made neutral by a partly filled plane, or with a warning of a field, did no better than predicting no change, and those with a gap of over 6 eV were about 1.2 eV off. The work and the dipole are unchecked. About a fifth of the library was added after this comparison: most of its magnets, ordered alloys and semimetals, every crystal of over 24 atoms, and those with Pr, Nd or a noble gas.", "properties": {"valence offset": {"bar": "missed, with a mean error in a change of 0.92 eV, against a bar of 0.35 and 1.76 for predicting no change", "least_change_taken_as_resolved": "0.95 eV"}, "conduction offset": {"bar": "missed, with a mean error in a change of 0.70 eV, against a bar of 0.35 and 1.42 for predicting no change", "least_change_taken_as_resolved": "0.95 eV"}}}, "known_limit": "Our DFT code often warns that a k-mesh, which is shifted off Γ, lacks the crystal's symmetry. For 107 bulk crystals with that warning, the HSE06 gaps were within 0.1 eV of VASP's. Its effect on the slabs is untested.", "warnings": ["Nothing tests how far the two crystals would react in time, or whether this interface could be grown. Other faces, endings or oxygen contents can give very different values."], "caution": "Some of these results are doubtful; see the notes after them.", "substrate": {"formula": "SrMg2Sb2", "space_group": "P-3m1", "lattice_lengths_A": [4.714, 4.714, 7.824], "face": "(0001)", "cells_in_the_ending": 1, "outer_planes_before_relaxing": "Mg, Sb at 0.9 Å, Sr at 2.9 Å", "on_the_relaxed_bare_face": "each element's outermost atom lies at a depth of 0.0 Å for Mg, 0.6 Å for Sb and 2.7 Å for Sr", "hse06_gap_eV": 1.29, "r2scan_rvv10_gap_without_spin_orbit_coupling_eV": 1.3, "spin_orbit_coupling_included": true, "bare_ionisation_energy_eV": 4.07, "bare_electron_affinity_eV": 2.78}, "film": {"formula": "GaN", "space_group": "F-43m", "lattice_lengths_A": [4.497, 4.497, 4.497], "face": "(110)", "cells_in_the_ending": 1, "outer_planes_before_relaxing": "GaN, GaN at 1.6 Å", "on_the_relaxed_bare_face": "each element's outermost atom lies at a depth of 0.0 Å for N and 0.2 Å for Ga", "note": "The lattice lengths are the unstrained crystal's, and the bare levels the strained film's.", "hse06_gap_eV": 3.0, "r2scan_rvv10_gap_without_spin_orbit_coupling_eV": 2.14, "spin_orbit_coupling_included": true, "bare_ionisation_energy_eV": 6.72, "bare_electron_affinity_eV": 3.72}, "fit": "5 cells of GaN(110) on 4 of SrMg₂Sb₂(0001), with [001] along [11-20], in 77.0 Å² and 180 atoms; the film is strained by +4.8% and +2.7% in the plane and −1.8% along its normal", "values": {"valence_offset_eV": -1.67, "conduction_offset_eV": 0.03, "work_of_separation_J_per_m2": 1.26, "shortest_distance_across_A": 2.01, "interface_dipole_eV": 0.97, "alignment": "between types I and II, as the two conduction edges are nearly level"}, "standard_errors": {}, "definitions": {"valence_offset_eV": "The film's valence edge less the substrate's.", "conduction_offset_eV": "The film's conduction edge less the substrate's.", "work_of_separation_J_per_m2": "The energy to part the interface into two relaxed slabs, with the film still strained.", "shortest_distance_across_A": "The shortest distance between an atom of the substrate and one of the film.", "interface_dipole_eV": "How far joining raises the film's levels against the substrate's, from where a common vacuum level puts them."}, "search": ["the learned potential PET-MAD, with D3's dispersion, relaxed 32 placings, and has a work of separation of 1.26 J/m² for this one", "SrMg₂Sb₂ ends, before relaxing and in one cell of its face, in Mg, Sb at 0.9 Å, Sr at 2.9 Å", "GaN ends, before relaxing and in one cell of its face, in GaN, GaN at 1.6 Å"], "other_endings": [], "bonding": "shortest distance across 2.01 Å (N–Mg, the film's atom first); contacts within 1.17 times their covalent radii and 0.7 Å of both atoms' shortest: N–Mg 6.5 per nm² at 2.01–2.20 Å, Ga–Mg 1.3 per nm² at 2.55 Å, Ga–Sb 5.2 per nm² at 2.80–2.94 Å", "structure": {"cell_A": [[4.714, 0.0, 0.0], [0.0, 16.328, 0.0], [0.0, 0.0, 53.76]], "symbols": "Mg Sb Sr Sb Mg Mg Sb Sr Sb Mg Mg Sb Sr Sb Mg Mg Sb Sr Sb Mg Mg Sb Sr Sb Mg Mg Sb Sr Sb Mg Mg Sb Sr Sb Mg Mg Sb Sr Sb Mg Mg Sb Sr Sb Mg Mg Sb Sr Sb Mg Mg Sb Sr Sb Mg Mg Sb Sr Sb Mg Ga N Ga N Ga N Ga N Ga N Ga N Ga N Ga N Ga N Ga N Ga N Ga N Ga N Ga N Ga N Ga N Ga N Ga N Ga N Ga N Ga N Ga N Ga N Ga N Ga N Ga N Ga N Ga N Ga N Ga N Ga N Ga N Ga N Ga N Ga N Ga N Ga N Ga N Ga N Ga N Ga N Ga N Ga N Ga N Ga N Ga N Ga N Ga N Ga N Ga N Ga N Ga N Ga N Ga N Ga N Ga N Ga N Ga N Ga N Ga N", "substrate_atoms": 60, "positions_from_the_learned_potential_A": [[2.35, 1.36, 6.78], [4.71, 2.72, 7.34], [0.0, 0.0, 9.44], [2.36, 1.36, 11.43], [-0.0, 2.72, 12.33], [2.36, 1.36, 14.34], [-0.0, 2.72, 15.23], [0.0, 0.0, 17.25], [2.36, 1.36, 19.26], [-0.0, 2.72, 20.16], [2.36, 1.36, 22.16], [-0.0, 2.72, 23.06], [4.63, 16.32, 24.98], [1.94, 1.34, 27.0], [4.08, 2.74, 28.17], [4.71, 5.45, 6.78], [2.35, 6.81, 7.34], [2.36, 4.08, 9.44], [-0.0, 5.44, 11.43], [2.36, 6.8, 12.33], [-0.0, 5.44, 14.34], [2.36, 6.8, 15.23], [2.36, 4.08, 17.25], [-0.0, 5.44, 19.26], [2.36, 6.8, 20.16], [-0.0, 5.44, 22.16], [2.36, 6.8, 23.06], [2.53, 4.12, 25.18], [0.53, 5.27, 27.44], [3.54, 7.27, 28.5], [2.35, 9.53, 6.78], [4.71, 10.89, 7.34], [0.0, 8.17, 9.44], [2.36, 9.52, 11.43], [-0.0, 10.89, 12.33], [2.36, 9.52, 14.34], [-0.0, 10.89, 15.23], [-0.0, 8.16, 17.25], [2.36, 9.52, 19.26], [-0.0, 10.89, 20.16], [2.36, 9.52, 22.16], [-0.0, 10.89, 23.06], [4.66, 8.16, 25.19], [1.96, 9.74, 27.15], [3.98, 11.53, 28.17], [4.71, 13.61, 6.78], [2.35, 14.97, 7.34], [2.36, 12.25, 9.44], [-0.0, 13.61, 11.43], [2.36, 14.97, 12.33], [-0.0, 13.61, 14.34], [2.36, 14.97, 15.23], [2.36, 12.25, 17.25], [-0.0, 13.61, 19.26], [2.36, 14.97, 20.16], [-0.0, 13.61, 22.16], [2.36, 14.97, 23.06], [2.39, 12.24, 25.0], [0.62, 13.78, 27.23], [3.14, 15.3, 27.92], [4.37, 12.2, 46.77], [0.52, 13.84, 46.98], [1.8, 10.57, 45.52], [2.92, 12.2, 45.48], [4.15, 12.21, 43.88], [0.59, 10.57, 43.91], [1.78, 10.57, 42.35], [2.93, 12.2, 42.35], [4.14, 12.2, 40.79], [0.58, 10.57, 40.79], [1.78, 13.84, 39.23], [2.93, 12.2, 39.23], [4.14, 12.2, 37.67], [0.58, 13.84, 37.67], [1.78, 10.57, 36.1], [2.93, 12.2, 36.1], [4.13, 12.22, 34.54], [0.57, 10.58, 34.53], [1.78, 10.59, 32.99], [2.94, 12.2, 32.97], [4.14, 12.18, 31.39], [0.59, 10.53, 31.36], [1.91, 10.4, 29.87], [2.93, 12.09, 29.88], [4.37, 15.47, 46.77], [0.52, 0.77, 46.98], [1.8, 13.84, 45.52], [2.92, 15.47, 45.48], [4.15, 15.47, 43.88], [0.59, 13.84, 43.91], [1.78, 13.84, 42.35], [2.93, 15.47, 42.35], [4.14, 15.47, 40.79], [0.58, 13.84, 40.79], [1.78, 0.78, 39.23], [2.93, 15.47, 39.23], [4.14, 15.47, 37.67], [0.58, 0.78, 37.67], [1.78, 13.84, 36.1], [2.93, 15.47, 36.1], [4.13, 15.47, 34.53], [0.58, 13.84, 34.52], [1.79, 13.84, 32.96], [2.95, 15.47, 32.95], [4.14, 15.47, 31.33], [0.56, 13.81, 31.37], [1.81, 13.74, 29.87], [2.83, 15.45, 29.9], [4.37, 2.41, 46.77], [0.52, 4.04, 46.98], [1.8, 0.78, 45.52], [2.92, 2.41, 45.48], [4.15, 2.41, 43.88], [0.59, 0.78, 43.91], [1.78, 0.78, 42.35], [2.93, 2.41, 42.35], [4.14, 2.41, 40.79], [0.58, 0.78, 40.79], [1.78, 4.04, 39.23], [2.93, 2.41, 39.23], [4.14, 2.41, 37.67], [0.58, 4.04, 37.67], [1.78, 0.78, 36.1], [2.93, 2.41, 36.1], [4.14, 2.4, 34.55], [0.59, 0.77, 34.51], [1.79, 0.77, 32.94], [2.94, 2.41, 32.98], [4.15, 2.46, 31.42], [0.57, 0.81, 31.32], [1.92, 0.88, 29.85], [2.95, 2.57, 29.9], [4.37, 5.67, 46.77], [0.52, 7.3, 46.98], [1.8, 4.04, 45.52], [2.92, 5.67, 45.48], [4.15, 5.67, 43.88], [0.59, 4.04, 43.91], [1.78, 4.04, 42.35], [2.93, 5.67, 42.35], [4.14, 5.67, 40.79], [0.58, 4.04, 40.79], [1.78, 7.31, 39.23], [2.93, 5.67, 39.23], [4.14, 5.67, 37.67], [0.58, 7.31, 37.67], [1.78, 4.04, 36.1], [2.93, 5.67, 36.1], [4.14, 5.65, 34.58], [0.58, 4.03, 34.54], [1.78, 4.03, 32.99], [2.92, 5.67, 33.05], [4.12, 5.65, 31.49], [0.59, 4.09, 31.4], [1.85, 4.21, 29.85], [2.9, 5.82, 30.0], [4.37, 8.94, 46.77], [0.52, 10.57, 46.98], [1.8, 7.31, 45.52], [2.92, 8.94, 45.48], [4.15, 8.94, 43.88], [0.59, 7.31, 43.91], [1.78, 7.31, 42.35], [2.93, 8.94, 42.35], [4.14, 8.94, 40.79], [0.58, 7.31, 40.79], [1.78, 10.57, 39.23], [2.93, 8.94, 39.23], [4.14, 8.94, 37.67], [0.58, 10.57, 37.67], [1.78, 7.31, 36.1], [2.93, 8.94, 36.1], [4.14, 8.96, 34.59], [0.55, 7.31, 34.6], [1.8, 7.3, 33.15], [2.92, 8.95, 33.05], [4.14, 8.95, 31.52], [0.48, 7.3, 31.63], [1.85, 7.29, 30.42], [2.97, 8.75, 30.01]], "relaxed_positions_A": [[2.35, 1.36, 6.78], [4.71, 2.72, 7.34], [0.0, 0.0, 9.44], [2.36, 1.36, 11.43], [0.0, 2.72, 12.33], [2.36, 1.36, 14.34], [0.0, 2.72, 15.23], [0.0, 0.0, 17.25], [2.36, 1.36, 19.26], [0.0, 2.72, 20.16], [2.36, 1.36, 22.16], [0.0, 2.72, 23.06], [4.64, 16.31, 24.97], [1.9, 1.37, 27.02], [4.08, 2.74, 28.16], [4.71, 5.45, 6.78], [2.35, 6.81, 7.34], [2.36, 4.08, 9.44], [0.0, 5.44, 11.43], [2.36, 6.8, 12.33], [0.0, 5.44, 14.34], [2.36, 6.8, 15.23], [2.36, 4.08, 17.25], [0.0, 5.44, 19.26], [2.36, 6.8, 20.16], [0.0, 5.44, 22.16], [2.36, 6.8, 23.06], [2.49, 4.1, 25.14], [0.56, 5.3, 27.46], [3.54, 7.27, 28.5], [2.35, 9.53, 6.78], [4.71, 10.89, 7.34], [0.0, 8.17, 9.44], [2.36, 9.52, 11.43], [0.0, 10.89, 12.33], [2.36, 9.52, 14.34], [0.0, 10.89, 15.23], [0.0, 8.16, 17.25], [2.36, 9.52, 19.26], [0.0, 10.89, 20.16], [2.36, 9.52, 22.16], [0.0, 10.89, 23.06], [4.67, 8.14, 25.17], [1.94, 9.75, 27.15], [4.0, 11.5, 28.18], [4.71, 13.61, 6.78], [2.35, 14.97, 7.34], [2.36, 12.25, 9.44], [0.0, 13.61, 11.43], [2.36, 14.97, 12.33], [0.0, 13.61, 14.34], [2.36, 14.97, 15.23], [2.36, 12.25, 17.25], [0.0, 13.61, 19.26], [2.36, 14.97, 20.16], [0.0, 13.61, 22.16], [2.36, 14.97, 23.06], [2.39, 12.25, 25.0], [0.6, 13.78, 27.26], [3.09, 15.31, 27.91], [4.37, 12.21, 46.77], [0.52, 13.84, 46.98], [1.8, 10.58, 45.52], [2.92, 12.21, 45.49], [4.15, 12.21, 43.88], [0.59, 10.58, 43.91], [1.78, 10.58, 42.35], [2.94, 12.21, 42.35], [4.14, 12.21, 40.79], [0.58, 10.58, 40.79], [1.78, 13.84, 39.23], [2.94, 12.21, 39.23], [4.14, 12.21, 37.67], [0.58, 13.84, 37.67], [1.78, 10.58, 36.11], [2.94, 12.21, 36.11], [4.13, 12.22, 34.54], [0.58, 10.59, 34.54], [1.78, 10.59, 32.99], [2.94, 12.21, 32.98], [4.14, 12.18, 31.39], [0.59, 10.53, 31.38], [1.91, 10.41, 29.87], [2.93, 12.09, 29.88], [4.37, 15.47, 46.77], [0.52, 0.78, 46.98], [1.8, 13.84, 45.52], [2.92, 15.48, 45.49], [4.15, 15.48, 43.88], [0.59, 13.84, 43.91], [1.78, 13.84, 42.35], [2.94, 15.48, 42.35], [4.14, 15.48, 40.79], [0.58, 13.84, 40.79], [1.78, 0.78, 39.23], [2.94, 15.48, 39.23], [4.14, 15.48, 37.67], [0.58, 0.78, 37.67], [1.78, 13.84, 36.11], [2.94, 15.48, 36.11], [4.14, 15.48, 34.53], [0.59, 13.85, 34.53], [1.79, 13.85, 32.96], [2.96, 15.48, 32.95], [4.15, 15.47, 31.33], [0.57, 13.81, 31.38], [1.82, 13.74, 29.88], [2.84, 15.46, 29.9], [4.37, 2.41, 46.77], [0.52, 4.04, 46.98], [1.8, 0.78, 45.52], [2.92, 2.41, 45.49], [4.15, 2.41, 43.88], [0.59, 0.78, 43.91], [1.78, 0.78, 42.35], [2.94, 2.41, 42.35], [4.14, 2.41, 40.79], [0.58, 0.78, 40.79], [1.78, 4.05, 39.23], [2.94, 2.41, 39.23], [4.14, 2.41, 37.67], [0.58, 4.05, 37.67], [1.78, 0.78, 36.11], [2.94, 2.41, 36.11], [4.14, 2.4, 34.55], [0.59, 0.78, 34.52], [1.79, 0.78, 32.94], [2.95, 2.41, 32.99], [4.16, 2.47, 31.42], [0.58, 0.82, 31.33], [1.93, 0.88, 29.86], [2.97, 2.57, 29.91], [4.37, 5.68, 46.77], [0.52, 7.31, 46.98], [1.8, 4.05, 45.52], [2.92, 5.68, 45.49], [4.15, 5.68, 43.88], [0.59, 4.05, 43.91], [1.78, 4.05, 42.35], [2.94, 5.68, 42.35], [4.14, 5.68, 40.79], [0.58, 4.05, 40.79], [1.78, 7.31, 39.23], [2.94, 5.68, 39.23], [4.14, 5.68, 37.67], [0.58, 7.31, 37.67], [1.78, 4.05, 36.11], [2.94, 5.68, 36.11], [4.15, 5.66, 34.58], [0.58, 4.03, 34.55], [1.79, 4.03, 33.0], [2.93, 5.67, 33.06], [4.12, 5.65, 31.49], [0.6, 4.09, 31.42], [1.86, 4.22, 29.86], [2.91, 5.82, 30.0], [4.37, 8.94, 46.77], [0.52, 10.58, 46.98], [1.8, 7.31, 45.52], [2.92, 8.94, 45.49], [4.15, 8.94, 43.88], [0.59, 7.31, 43.91], [1.78, 7.31, 42.35], [2.94, 8.94, 42.35], [4.14, 8.94, 40.79], [0.58, 7.31, 40.79], [1.78, 10.58, 39.23], [2.94, 8.94, 39.23], [4.14, 8.94, 37.67], [0.58, 10.58, 37.67], [1.78, 7.31, 36.11], [2.94, 8.94, 36.11], [4.14, 8.97, 34.58], [0.55, 7.31, 34.61], [1.8, 7.31, 33.15], [2.92, 8.96, 33.07], [4.13, 8.95, 31.52], [0.48, 7.31, 31.64], [1.83, 7.29, 30.4], [2.96, 8.76, 30.02]], "largest_force_eV_per_A": 0.039}, "notes_on_the_results": {"warnings": ["The joined cell has rearranged, moving an atom of Mg in SrMg₂Sb₂ by 1.4 Å, and another search could end elsewhere."]}, "run_times": ["structure search with the learned potential PET-MAD and D3 (180 atoms): 288 s on 16 vCPUs (AMD EPYC).", "r²SCAN+rVV10 potentials and edges of a bulk crystal in our DFT code, 2 runs (2 to 5 atoms): 6 s each on 16 vCPUs (AMD EPYC).", "HSE06 band edges of a bulk crystal in our DFT code, 2 runs (2 to 5 atoms): 4 to 12 s each on 16 vCPUs (AMD EPYC).", "r²SCAN+rVV10 relaxation of a slab in our DFT code, 3 runs (60 to 180 atoms): 36 to 670 s each on 16 vCPUs (AMD EPYC).", "r²SCAN+rVV10 single point of a slab in our DFT code, 3 runs (60 to 180 atoms): 69 to 469 s each on 16 vCPUs (AMD EPYC)."]}